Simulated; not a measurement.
{"formula": "Sr2Ni4Ga3Ge", "space_group": "P-4m2", "property": "plasma frequency and Fermi velocity", "method": {"name": "r²SCAN", "program": "The DFT code and BoltzTraP2 26.3.1", "known_error": "In our tests on 28 metals, its plasma frequencies missed the measured ones by 13% in the median and were mostly too high, most of all in the magnets Fe and FeSn, at 1.7 and 2.6 times the measured."}, "notes": ["BoltzTraP2 interpolated the bands from 288 irreducible k-points. The sums over the Fermi surface are at 300 K, without spin–orbit coupling. The plasma frequency is Drude's, unscreened. All electrons are taken to have one mean free path λ, which isn't calculated. Correlations that make electrons heavier are left out."], "values": {"plasma_frequency_eV": 4.14, "rms_fermi_velocity_1e5_m_per_s": 4.48, "resistivity_times_mean_free_path_1e-16_ohm_m2": 13.5, "lowest_plasma_frequency_eV": 2.8, "highest_plasma_frequency_eV": 4.67, "resistivity_times_mean_free_path_along_best_axis_1e-16_ohm_m2": 10.6, "resistivity_times_mean_free_path_along_worst_axis_1e-16_ohm_m2": 30.0}, "structure": {"cell": {"a": 4.248, "c": 9.71}, "sites": [["Sr", "2g", 0, 0.5, 0.2454], ["Ni", "1a", 0, 0, 0], ["Ni", "1b", 0.5, 0.5, 0], ["Ni", "2g", 0, 0.5, 0.6227], ["Ga", "1c", 0.5, 0.5, 0.5], ["Ga", "2g", 0, 0.5, 0.8824], ["Ge", "1d", 0, 0, 0.5]], "relaxed_in": "r²SCAN", "starting_structure": "a guess, made by putting other elements into a known structure and scaling its cell"}, "ground_state": {"method": "r²SCAN", "program": "dft", "energy_above_hull_meV_per_atom": 81, "magnetic_order": "none"}, "notes_on_the_results": {"notes": ["The plasma frequency is 4.67 eV in the ab plane and 2.80 along c, with a root mean square of 4.14. On their own k-mesh, these sums have 0.57 states per eV and atom at the Fermi level.", "The resistivity times λ is 10.6 × 10⁻¹⁶ Ω m² in the ab plane and 30.0 along c, with a harmonic mean of 13.5."]}, "run_times": {"this_property": ["r²SCAN single point with band energies (10 atoms, 256 k-points, bands at 56 k-points): 34 s on 4 vCPUs (AMD EPYC).", "r²SCAN single point with band energies, 4 runs (10 atoms, 256 k-points): from 14 s (bands at 126 k-points) to 36 s (bands at 320 k-points) on 16 vCPUs (AMD EPYC), summing to 85 s.", "BoltzTraP2, band interpolation and Boltzmann transport, 3 runs (10 atoms, 10 bands): from 5 s (56 irreducible k-points) to 6 s (288 irreducible k-points) on 4 vCPUs (AMD EPYC), summing to 17 s.", "Together these used 26 vCPU-minutes."]}}